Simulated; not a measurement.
{"material": "I4/mmm BaO₂(001) on Pnma YScO₃(100)", "family": "junctions of semiconductors and insulators", "design": {"substrate": "YScO3", "film": "BaO2", "fit": 1}, "method": "One abrupt interface between two stoichiometric slabs in vacuum, at 0 K, with the film strained to the substrate. Indices are on the axes of each space group's standard setting. Each crystal was relaxed beforehand in r²SCAN+rVV10 in VASP. The learned potential PET-MAD ranked its faces and endings, and with D3 chose the arrangement, and but for magnetic metals and some other magnets set the film's thinning and inner displacements and each slab's far face, which DFT holds as they are. r²SCAN+rVV10 in our DFT code (PAW, 480 eV, dipole correction) relaxed up to 6 Å on each side of the interface, and the same atoms of each slab alone, for up to three pairs of endings. The values are those of the pair with the highest work of separation less the cost of its two cuts, which is the potential's less what the bare slabs gain in DFT. Band edges are those of the unstrained bulk crystals in HSE06, plus any spin–orbit shift from r²SCAN in VASP, lined up by the atoms' potentials in each slab's middle, and followed to the interface along any field there.", "check_against_measurements": {"summary": "The valence offsets were compared with published measurements on 103 pairs, whatever face was measured, and the conduction offsets on 40, many of them derived from measured gaps. They were 0.91 and 0.93 eV off (root mean square). Half of the valence offsets were within 0.38 eV, but 19 missed by over 1 eV, and the worst by 3.9 eV. Sorted afterwards, those with a face that is said to be made neutral by a partly filled plane, or with a warning of a field, did no better than predicting no change, and those with a gap of over 6 eV were about 1.2 eV off. The work and the dipole are unchecked. About a fifth of the library was added after this comparison: most of its magnets, ordered alloys and semimetals, every crystal of over 24 atoms, and those with Pr, Nd or a noble gas.", "properties": {"valence offset": {"bar": "missed, with a mean error in a change of 0.92 eV, against a bar of 0.35 and 1.76 for predicting no change", "least_change_taken_as_resolved": "0.95 eV"}, "conduction offset": {"bar": "missed, with a mean error in a change of 0.70 eV, against a bar of 0.35 and 1.42 for predicting no change", "least_change_taken_as_resolved": "0.95 eV"}}}, "known_limit": "Our DFT code often warns that a k-mesh, which is shifted off Γ, lacks the crystal's symmetry. For 107 bulk crystals with that warning, the HSE06 gaps were within 0.1 eV of VASP's. Its effect on the slabs is untested.", "warnings": ["Nothing tests whether the two crystals would react, or whether this interface could be grown. Other faces, endings or oxygen contents can give very different values."], "caution": "Some of these results are doubtful; see the notes after them.", "substrate": {"formula": "YScO3", "space_group": "Pnma", "lattice_lengths_A": [5.715, 7.888, 5.417], "face": "(100)", "cells_in_the_ending": 1, "outer_planes_before_relaxing": "O₂, YO at 0.8 Å, Sc₂ at 1.1 Å, YO at 1.4 Å", "hse06_gap_eV": 6.3, "r2scan_rvv10_gap_without_spin_orbit_coupling_eV": 5.03, "spin_orbit_coupling_included": true, "bare_ionisation_energy_eV": 7.09, "bare_electron_affinity_eV": 0.79}, "film": {"formula": "BaO2", "space_group": "I4/mmm", "lattice_lengths_A": [3.79, 3.79, 6.813], "face": "(001)", "cells_in_the_ending": 1, "outer_planes_before_relaxing": "O, Ba at 0.7 Å, O at 1.5 Å", "note": "The lattice lengths are the unstrained crystal's, and the bare levels the strained film's.", "hse06_gap_eV": 3.86, "r2scan_rvv10_gap_without_spin_orbit_coupling_eV": 2.68, "spin_orbit_coupling_included": true, "bare_ionisation_energy_eV": 5.53, "bare_electron_affinity_eV": 1.67}, "fit": "6 cells of BaO₂(001) on 2 of YScO₃(100), with [110] along [001], in 85.5 Å² and 248 atoms; the film is strained by +1.1% and −1.9% in the plane and +0.5% along its normal", "values": {"valence_offset_eV": 0.67, "conduction_offset_eV": -1.78, "work_of_separation_J_per_m2": 0.8, "shortest_distance_across_A": 2.32, "interface_dipole_eV": -0.89, "alignment": "straddling (type I), with the lower conduction edge in BaO₂ and the higher valence edge in BaO₂"}, "standard_errors": {}, "definitions": {"valence_offset_eV": "The film's valence edge less the substrate's.", "conduction_offset_eV": "The film's conduction edge less the substrate's.", "work_of_separation_J_per_m2": "The energy to part the interface into two relaxed slabs, with the film still strained.", "shortest_distance_across_A": "The shortest distance between an atom of the substrate and one of the film.", "interface_dipole_eV": "How far joining raises the film's levels against the substrate's, from where a common vacuum level puts them."}, "search": ["the learned potential PET-MAD, with D3's dispersion, relaxed 32 placings, and has a work of separation of 0.84 J/m² for this one", "YScO₃ ends, before relaxing and in one cell of its face, in O₂, YO at 0.8 Å, Sc₂ at 1.1 Å, YO at 1.4 Å", "BaO₂ ends, before relaxing and in one cell of its face, in O, Ba at 0.7 Å, O at 1.5 Å"], "other_endings": [], "bonding": "shortest distance across 2.32 Å (O–Y, the film's atom first); contacts within 1.17 times their covalent radii and 0.7 Å of both atoms' shortest: O–Y 2.3 per nm² at 2.32 Å, O–Sc 2.3 per nm² at 2.54–2.55 Å, Ba–O 9.4 per nm² at 2.78–3.11 Å, Ba–Y 1.2 per nm² at 3.31 Å", "structure": {"cell_A": [[5.417, 0.0, 0.0], [0.0, 15.777, 0.0], [0.0, 0.0, 53.76]], "symbols": "O O Y O Sc Sc O Y O O O O Y O Sc Sc O Y O O O O Y O Sc Sc O Y O O O O Y O Sc Sc O Y O O O O Y O Sc Sc O Y O O O O Y O Sc Sc O Y O O O O Y O Sc Sc O Y O O O O Y O Sc Sc O Y O O O O Y O Sc Sc O Y O O O O Y O Sc Sc O Y O O O O Y O Sc Sc O Y O O O O Y O Sc Sc O Y O O O O Y O Sc Sc O Y O O O O Y O Sc Sc O Y O O O Ba O O Ba O O Ba O O Ba O O Ba O O Ba O O Ba O O Ba O O Ba O O Ba O O Ba O O Ba O O Ba O O Ba O O Ba O O Ba O O Ba O O Ba O O Ba O O Ba O O Ba O O Ba O O Ba O O Ba O O Ba O O Ba O O Ba O O Ba O O Ba O O Ba O O Ba O O Ba O O Ba O O Ba O O Ba O O Ba O", "substrate_atoms": 140, "positions_from_the_learned_potential_A": [[3.43, 3.81, 7.23], [3.43, 0.14, 7.23], [2.8, 5.92, 7.9], [0.57, 1.97, 7.68], [5.25, 0.12, 8.09], [5.25, 3.83, 8.09], [4.91, 5.92, 8.24], [2.65, 1.98, 8.24], [1.57, 4.49, 9.19], [1.57, 7.35, 9.18], [4.4, 3.44, 9.83], [4.4, 0.51, 9.83], [0.15, 5.92, 10.5], [1.99, 1.97, 10.51], [2.67, 0.02, 10.87], [2.67, 3.92, 10.87], [3.39, 5.92, 11.12], [5.3, 1.97, 11.26], [1.04, 4.48, 12.02], [1.05, 7.35, 12.02], [3.73, 3.41, 12.63], [3.73, 0.53, 12.63], [2.61, 5.92, 13.36], [0.7, 1.97, 13.4], [0.0, 0.0, 13.73], [0.0, 3.94, 13.73], [4.71, 5.92, 14.05], [2.81, 1.97, 14.09], [1.68, 4.48, 14.83], [1.68, 7.36, 14.83], [4.39, 3.41, 15.48], [4.39, 0.53, 15.48], [0.1, 5.92, 16.22], [2.01, 1.97, 16.26], [2.71, 0.0, 16.59], [2.71, 3.94, 16.59], [3.41, 5.92, 16.91], [5.31, 1.97, 16.95], [1.03, 4.48, 17.69], [1.03, 7.36, 17.69], [3.73, 3.41, 18.34], [3.73, 0.53, 18.34], [2.61, 5.92, 19.08], [0.7, 1.97, 19.12], [0.0, 0.0, 19.44], [0.0, 3.94, 19.44], [4.71, 5.92, 19.77], [2.81, 1.97, 19.81], [1.68, 4.48, 20.54], [1.68, 7.36, 20.54], [4.37, 3.41, 21.17], [4.38, 0.55, 21.16], [0.08, 5.91, 21.93], [2.03, 1.97, 22.02], [2.77, 15.77, 22.32], [2.7, 3.94, 22.26], [3.37, 5.92, 22.56], [5.29, 1.98, 22.69], [0.99, 4.47, 23.39], [0.99, 7.36, 23.39], [3.78, 3.44, 23.97], [3.89, 0.56, 24.0], [2.52, 5.91, 24.68], [0.58, 2.0, 24.89], [0.27, 15.72, 25.12], [5.41, 4.03, 25.2], [4.58, 5.92, 25.5], [2.71, 2.06, 25.31], [1.79, 4.27, 26.06], [1.79, 7.56, 26.06], [3.43, 11.7, 7.23], [3.43, 8.03, 7.23], [2.8, 13.81, 7.9], [0.57, 9.86, 7.68], [5.25, 8.0, 8.09], [5.25, 11.72, 8.09], [4.91, 13.81, 8.24], [2.65, 9.86, 8.24], [1.57, 12.38, 9.19], [1.57, 15.23, 9.18], [4.4, 11.32, 9.83], [4.4, 8.39, 9.83], [0.15, 13.81, 10.5], [1.99, 9.86, 10.51], [2.67, 7.91, 10.87], [2.67, 11.81, 10.87], [3.39, 13.81, 11.12], [5.3, 9.86, 11.26], [1.04, 12.37, 12.02], [1.05, 15.24, 12.02], [3.73, 11.3, 12.63], [3.73, 8.42, 12.63], [2.61, 13.8, 13.36], [0.7, 9.86, 13.4], [0.0, 7.89, 13.73], [0.0, 11.83, 13.73], [4.71, 13.8, 14.05], [2.81, 9.86, 14.09], [1.68, 12.36, 14.83], [1.68, 15.24, 14.83], [4.39, 11.3, 15.48], [4.39, 8.42, 15.48], [0.1, 13.8, 16.22], [2.01, 9.86, 16.26], [2.71, 7.89, 16.59], [2.71, 11.83, 16.59], [3.41, 13.8, 16.91], [5.31, 9.86, 16.95], [1.03, 12.36, 17.69], [1.03, 15.24, 17.69], [3.73, 11.3, 18.34], [3.73, 8.42, 18.34], [2.61, 13.8, 19.08], [0.7, 9.86, 19.12], [0.0, 7.89, 19.44], [0.0, 11.83, 19.44], [4.71, 13.8, 19.77], [2.81, 9.86, 19.81], [1.68, 12.36, 20.54], [1.68, 15.24, 20.54], [4.38, 11.28, 21.16], [4.37, 8.42, 21.17], [0.15, 13.8, 21.92], [2.03, 9.86, 22.02], [2.7, 7.89, 22.26], [2.77, 11.84, 22.32], [3.46, 13.8, 22.68], [5.29, 9.85, 22.69], [1.04, 12.32, 23.34], [1.04, 15.28, 23.35], [3.89, 11.27, 24.0], [3.78, 8.39, 23.97], [2.91, 13.8, 24.95], [0.58, 9.83, 24.9], [5.41, 7.79, 25.19], [0.27, 11.89, 25.12], [5.0, 13.8, 25.59], [2.71, 9.78, 25.32], [2.11, 12.0, 25.95], [2.11, 15.61, 25.95], [3.42, 11.17, 46.53], [0.71, 11.17, 45.77], [3.42, 11.18, 45.04], [0.71, 11.18, 43.13], [3.42, 11.18, 42.38], [0.72, 11.18, 41.65], [3.42, 11.18, 39.72], [0.72, 11.18, 38.97], [3.42, 11.18, 38.23], [0.71, 11.18, 36.29], [3.42, 11.18, 35.55], [0.72, 11.18, 34.8], [3.42, 11.18, 32.87], [0.7, 11.2, 32.11], [3.39, 11.09, 31.38], [0.6, 11.13, 29.53], [3.39, 11.29, 28.71], [0.72, 11.15, 28.04], [3.42, 0.66, 46.53], [0.71, 0.66, 45.77], [3.42, 0.66, 45.04], [0.71, 0.67, 43.13], [3.42, 0.66, 42.38], [0.72, 0.67, 41.65], [3.42, 0.66, 39.72], [0.72, 0.67, 38.97], [3.42, 0.67, 38.23], [0.71, 0.66, 36.29], [3.42, 0.67, 35.55], [0.72, 0.67, 34.8], [3.42, 0.66, 32.87], [0.7, 0.64, 32.11], [3.39, 0.75, 31.38], [0.59, 0.7, 29.52], [3.38, 0.53, 28.71], [0.71, 0.68, 28.04], [0.71, 13.8, 46.53], [3.42, 13.8, 45.77], [0.71, 13.81, 45.04], [3.42, 13.81, 43.13], [0.71, 13.81, 42.38], [3.42, 13.81, 41.65], [0.71, 13.81, 39.72], [3.42, 13.81, 38.97], [0.72, 13.81, 38.23], [3.42, 13.81, 36.29], [0.72, 13.81, 35.55], [3.42, 13.81, 34.8], [0.71, 13.81, 32.87], [3.42, 13.81, 32.13], [0.71, 13.81, 31.38], [3.4, 13.81, 29.55], [0.77, 13.8, 28.54], [3.55, 13.8, 28.06], [3.42, 5.91, 46.53], [0.71, 5.91, 45.77], [3.42, 5.92, 45.04], [0.71, 5.92, 43.13], [3.42, 5.92, 42.38], [0.72, 5.92, 41.65], [3.42, 5.92, 39.72], [0.72, 5.92, 38.97], [3.42, 5.92, 38.23], [0.71, 5.92, 36.29], [3.42, 5.92, 35.55], [0.72, 5.92, 34.8], [3.42, 5.92, 32.87], [0.73, 5.92, 32.12], [3.46, 5.92, 31.37], [1.19, 5.92, 29.57], [3.17, 5.91, 27.94], [0.27, 5.91, 28.43], [0.71, 3.29, 46.53], [3.42, 3.29, 45.77], [0.71, 3.29, 45.04], [3.42, 3.3, 43.13], [0.71, 3.29, 42.38], [3.42, 3.29, 41.65], [0.71, 3.29, 39.72], [3.42, 3.3, 38.97], [0.72, 3.29, 38.23], [3.42, 3.29, 36.29], [0.72, 3.3, 35.55], [3.42, 3.29, 34.8], [0.71, 3.29, 32.87], [3.43, 3.32, 32.25], [0.72, 3.29, 31.38], [3.52, 3.19, 28.21], [0.74, 3.31, 28.71], [4.19, 2.8, 26.93], [0.71, 8.54, 46.53], [3.42, 8.54, 45.77], [0.71, 8.55, 45.04], [3.42, 8.55, 43.13], [0.71, 8.55, 42.38], [3.42, 8.55, 41.65], [0.71, 8.55, 39.72], [3.42, 8.55, 38.97], [0.72, 8.55, 38.23], [3.42, 8.55, 36.29], [0.72, 8.55, 35.55], [3.42, 8.55, 34.8], [0.71, 8.55, 32.87], [3.43, 8.52, 32.25], [0.71, 8.56, 31.38], [3.51, 8.63, 28.23], [0.74, 8.52, 28.71], [4.18, 9.04, 26.95]], "relaxed_positions_A": [[3.43, 3.81, 7.23], [3.43, 0.14, 7.23], [2.8, 5.92, 7.9], [0.57, 1.97, 7.68], [5.25, 0.12, 8.09], [5.25, 3.83, 8.09], [4.91, 5.92, 8.24], [2.65, 1.98, 8.24], [1.57, 4.49, 9.19], [1.57, 7.35, 9.18], [4.4, 3.44, 9.83], [4.4, 0.51, 9.83], [0.15, 5.92, 10.5], [1.99, 1.97, 10.51], [2.67, 0.02, 10.87], [2.67, 3.92, 10.87], [3.39, 5.92, 11.12], [5.3, 1.97, 11.26], [1.04, 4.48, 12.02], [1.05, 7.35, 12.02], [3.73, 3.41, 12.63], [3.73, 0.53, 12.63], [2.61, 5.92, 13.36], [0.7, 1.97, 13.4], [0.0, 0.0, 13.73], [0.0, 3.94, 13.73], [4.71, 5.92, 14.05], [2.81, 1.97, 14.09], [1.68, 4.48, 14.83], [1.68, 7.36, 14.83], [4.39, 3.41, 15.48], [4.39, 0.53, 15.48], [0.1, 5.92, 16.22], [2.01, 1.97, 16.26], [2.71, 0.0, 16.59], [2.71, 3.94, 16.59], [3.41, 5.92, 16.91], [5.31, 1.97, 16.95], [1.03, 4.48, 17.69], [1.03, 7.36, 17.69], [3.73, 3.41, 18.34], [3.73, 0.53, 18.34], [2.61, 5.92, 19.08], [0.7, 1.97, 19.12], [0.0, 0.0, 19.44], [0.0, 3.94, 19.44], [4.71, 5.92, 19.77], [2.81, 1.97, 19.81], [1.68, 4.48, 20.54], [1.68, 7.36, 20.54], [4.38, 3.42, 21.17], [4.38, 0.55, 21.17], [0.08, 5.92, 21.92], [2.03, 1.97, 22.04], [2.77, 15.77, 22.32], [2.7, 3.94, 22.27], [3.38, 5.92, 22.57], [5.29, 1.98, 22.69], [0.99, 4.47, 23.4], [0.99, 7.36, 23.4], [3.77, 3.44, 23.98], [3.89, 0.56, 24.02], [2.52, 5.92, 24.67], [0.57, 2.0, 24.91], [0.26, 15.72, 25.12], [5.41, 4.04, 25.19], [4.58, 5.92, 25.51], [2.7, 2.05, 25.33], [1.78, 4.27, 26.07], [1.78, 7.56, 26.07], [3.43, 11.7, 7.23], [3.43, 8.03, 7.23], [2.8, 13.81, 7.9], [0.57, 9.86, 7.68], [5.25, 8.0, 8.09], [5.25, 11.72, 8.09], [4.91, 13.81, 8.24], [2.65, 9.86, 8.24], [1.57, 12.38, 9.19], [1.57, 15.23, 9.18], [4.4, 11.32, 9.83], [4.4, 8.39, 9.83], [0.15, 13.81, 10.5], [1.99, 9.86, 10.51], [2.67, 7.91, 10.87], [2.67, 11.81, 10.87], [3.39, 13.81, 11.12], [5.3, 9.86, 11.26], [1.04, 12.37, 12.02], [1.05, 15.24, 12.02], [3.73, 11.3, 12.63], [3.73, 8.42, 12.63], [2.61, 13.8, 13.36], [0.7, 9.86, 13.4], [0.0, 7.89, 13.73], [0.0, 11.83, 13.73], [4.71, 13.8, 14.05], [2.81, 9.86, 14.09], [1.68, 12.36, 14.83], [1.68, 15.24, 14.83], [4.39, 11.3, 15.48], [4.39, 8.42, 15.48], [0.1, 13.8, 16.22], [2.01, 9.86, 16.26], [2.71, 7.89, 16.59], [2.71, 11.83, 16.59], [3.41, 13.8, 16.91], [5.31, 9.86, 16.95], [1.03, 12.36, 17.69], [1.03, 15.24, 17.69], [3.73, 11.3, 18.34], [3.73, 8.42, 18.34], [2.61, 13.8, 19.08], [0.7, 9.86, 19.12], [0.0, 7.89, 19.44], [0.0, 11.83, 19.44], [4.71, 13.8, 19.77], [2.81, 9.86, 19.81], [1.68, 12.36, 20.54], [1.68, 15.24, 20.54], [4.38, 11.28, 21.17], [4.38, 8.42, 21.17], [0.15, 13.8, 21.91], [2.03, 9.86, 22.04], [2.71, 7.89, 22.27], [2.77, 11.84, 22.32], [3.47, 13.8, 22.68], [5.29, 9.85, 22.69], [1.05, 12.33, 23.36], [1.05, 15.27, 23.36], [3.89, 11.28, 24.02], [3.77, 8.39, 23.98], [2.9, 13.81, 24.94], [0.57, 9.83, 24.91], [5.42, 7.79, 25.18], [0.26, 11.89, 25.12], [4.99, 13.8, 25.59], [2.7, 9.78, 25.33], [2.1, 12.0, 25.96], [2.1, 15.61, 25.96], [3.41, 11.17, 46.52], [0.71, 11.17, 45.76], [3.41, 11.17, 45.02], [0.71, 11.18, 43.11], [3.41, 11.18, 42.37], [0.71, 11.18, 41.63], [3.42, 11.18, 39.7], [0.71, 11.18, 38.96], [3.42, 11.18, 38.21], [0.71, 11.18, 36.28], [3.42, 11.18, 35.53], [0.71, 11.18, 34.79], [3.42, 11.18, 32.85], [0.7, 11.2, 32.08], [3.38, 11.09, 31.37], [0.56, 11.13, 29.49], [3.38, 11.29, 28.69], [0.73, 11.15, 28.01], [3.41, 0.65, 46.52], [0.71, 0.65, 45.76], [3.41, 0.65, 45.02], [0.71, 0.66, 43.11], [3.41, 0.66, 42.37], [0.71, 0.66, 41.63], [3.42, 0.66, 39.7], [0.71, 0.66, 38.96], [3.42, 0.66, 38.21], [0.71, 0.66, 36.28], [3.42, 0.66, 35.53], [0.71, 0.66, 34.79], [3.42, 0.66, 32.85], [0.7, 0.63, 32.08], [3.38, 0.75, 31.37], [0.56, 0.71, 29.49], [3.38, 0.54, 28.69], [0.73, 0.68, 28.01], [0.71, 13.8, 46.52], [3.41, 13.8, 45.76], [0.71, 13.8, 45.02], [3.41, 13.81, 43.11], [0.71, 13.81, 42.37], [3.42, 13.81, 41.63], [0.71, 13.81, 39.7], [3.42, 13.81, 38.96], [0.71, 13.81, 38.21], [3.42, 13.81, 36.28], [0.71, 13.81, 35.53], [3.42, 13.81, 34.79], [0.71, 13.81, 32.85], [3.42, 13.81, 32.1], [0.71, 13.81, 31.37], [3.37, 13.81, 29.51], [0.78, 13.8, 28.46], [3.57, 13.81, 28.04], [3.41, 5.91, 46.52], [0.71, 5.91, 45.76], [3.41, 5.91, 45.02], [0.71, 5.92, 43.11], [3.41, 5.92, 42.37], [0.71, 5.92, 41.63], [3.42, 5.92, 39.7], [0.71, 5.92, 38.96], [3.42, 5.92, 38.21], [0.71, 5.92, 36.28], [3.42, 5.92, 35.53], [0.71, 5.92, 34.79], [3.42, 5.92, 32.85], [0.72, 5.92, 32.1], [3.47, 5.92, 31.36], [1.24, 5.92, 29.58], [3.18, 5.92, 27.91], [0.23, 5.92, 28.5], [0.71, 3.28, 46.52], [3.41, 3.28, 45.76], [0.71, 3.28, 45.02], [3.41, 3.29, 43.11], [0.71, 3.29, 42.37], [3.42, 3.29, 41.63], [0.71, 3.29, 39.7], [3.42, 3.29, 38.96], [0.71, 3.29, 38.21], [3.42, 3.29, 36.28], [0.71, 3.29, 35.53], [3.42, 3.29, 34.79], [0.71, 3.29, 32.85], [3.42, 3.32, 32.21], [0.71, 3.28, 31.37], [3.49, 3.2, 28.28], [0.73, 3.32, 28.7], [4.14, 2.8, 27.0], [0.71, 8.54, 46.52], [3.41, 8.54, 45.76], [0.71, 8.54, 45.02], [3.41, 8.55, 43.11], [0.71, 8.55, 42.37], [3.42, 8.55, 41.63], [0.71, 8.55, 39.7], [3.42, 8.55, 38.96], [0.71, 8.55, 38.21], [3.42, 8.55, 36.28], [0.71, 8.55, 35.53], [3.42, 8.55, 34.79], [0.71, 8.55, 32.85], [3.42, 8.52, 32.21], [0.71, 8.55, 31.37], [3.48, 8.63, 28.29], [0.73, 8.51, 28.7], [4.13, 9.03, 27.0]], "largest_force_eV_per_A": 0.052}, "notes_on_the_results": {"warnings": ["The joined cell has rearranged, moving an atom of O in BaO₂ by 1.3 Å, and another search could end elsewhere."]}, "run_times": ["structure search with the learned potential PET-MAD and D3 (248 atoms): 404 s on 16 vCPUs (Intel Xeon).", "r²SCAN+rVV10 potentials and edges of a bulk crystal in our DFT code, 2 runs (3 to 20 atoms): 4 to 13 s each on 16 vCPUs (AMD EPYC, Intel Xeon).", "HSE06 band edges of a bulk crystal in our DFT code (20 atoms): 14 s on 60 vCPUs (AMD EPYC).", "HSE06 band edges of a bulk crystal in our DFT code (3 atoms): 8 s on 16 vCPUs (AMD EPYC).", "r²SCAN+rVV10 relaxation of a slab in our DFT code, 3 runs (108 to 248 atoms): 136 to 1,824 s each on 16 vCPUs (AMD EPYC).", "r²SCAN+rVV10 single point of a slab in our DFT code, 3 runs (108 to 248 atoms): 48 to 331 s each on 16 vCPUs (AMD EPYC)."]}